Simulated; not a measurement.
{"material": "R-3m PtCoO₂(01-12) on R-3m NaHF₂(01-12)", "family": "metals on semiconductors and insulators", "design": {"substrate": "NaHF2", "film": "PtCoO2", "fit": 1}, "method": "One abrupt interface between two stoichiometric slabs in vacuum, at 0 K, with the film strained to the substrate. Indices are on the axes of each space group's standard setting. Each crystal was relaxed beforehand in r²SCAN+rVV10 in VASP. The learned potential PET-MAD ranked its faces and endings, and with D3 chose the arrangement, and but for magnetic metals and some other magnets set the film's thinning and inner displacements and each slab's far face, which DFT holds as they are. r²SCAN+rVV10 in our DFT code (PAW, 480 eV, dipole correction) relaxed up to 6 Å on each side of the interface, and the same atoms of each slab alone, for up to three pairs of endings. The values are those of the pair with the highest work of separation less the cost of its two cuts, which is the potential's less what the bare slabs gain in DFT. Band edges are those of the unstrained bulk crystals in HSE06, plus any spin–orbit shift from r²SCAN in VASP, lined up by the atoms' potentials in each slab's middle, and followed to the interface along any field there.", "check_against_measurements": {"summary": "The barriers were compared with published measurements on 249 pairs, whatever face was measured and with a pair's two barriers related by its measured gap, and were 0.45 eV off for electrons and 0.53 for holes (root mean square), with the largest misses on wide gaps. Their differences between two substrates under one metal beat predicting none, though for electrons only narrowly without the gaps of over 5 eV, but those between two metals on one substrate didn't: they were 0.44 eV off against 0.38, though 70% of those measured at 0.2 eV or more had the right sign. The works were compared with those of 62 pairs, mostly from liquid drops on ceramics or glass and then raised by 28% (the median by which the solid metals' calculated surface energies exceed their liquids' measured surface tensions), and were 0.76 J/m² too high on average, most of all on nitrides, SiC and diamond, and their differences were worse than predicting none (1.04 against 0.54 J/m²). The dipole is unchecked. Where two metals' barriers were calculated to differ by 0.65 eV or more, the measured difference was typically a third of that, so a ranking of metals is the calculation's, and may not hold in real contacts. The 25 electron barriers that were calculated at 0.6 eV or less, with 1.5 eV or more for holes, were 0.5 eV too low on average. About a fifth of the library was added after this comparison: most of its magnets, ordered alloys and semimetals, every crystal of over 24 atoms, and those with Pr, Nd or a noble gas. Eleven electron barriers with those metals, seven of them Cr's, were then 0.77 eV off, or 0.43 without Cr on BN, which was 2.2 eV too low. Three more were stopped unfinished.", "properties": {"electron barrier": {"bar": "missed, with an error in a change of substrate of 0.63 eV, against a bar of 0.40 and 1.31 for predicting no change", "least_change_taken_as_resolved": "0.65 eV"}, "hole barrier": {"bar": "missed, with an error in a change of substrate of 0.80 eV, against a bar of 0.40 and 1.71 for predicting no change", "least_change_taken_as_resolved": "0.8 eV"}}, "failed": {"a barrier's change between two metals on one substrate": "an error of 0.44 eV, against a bar of 0.40 and 0.38 for predicting no change", "work of separation": "an error in a change of 1.04 J/m², against a bar of 0.45 and 0.54 for predicting no change"}}, "warnings": ["Nothing tests how far the two crystals would react in time, or whether this interface could be grown. Other faces, endings or oxygen contents can give very different values."], "caution": "Some of these results are doubtful; see the notes after them.", "substrate": {"formula": "NaHF2", "space_group": "R-3m", "lattice_lengths_A": [3.359, 3.359, 13.72], "face": "(01-12)", "cells_in_the_ending": 1, "outer_planes_before_relaxing": "F, NaH at 0.4 Å, F at 0.9 Å, F at 2.7 Å", "on_the_relaxed_bare_face": "each element's outermost atom lies at a depth of 0.0 Å for F, 0.4 Å for H and 0.5 Å for Na", "hse06_gap_eV": 9.41, "r2scan_rvv10_gap_without_spin_orbit_coupling_eV": 7.84, "spin_orbit_coupling_included": false, "bare_ionisation_energy_eV": 9.85, "bare_electron_affinity_eV": 0.44}, "film": {"formula": "PtCoO2", "space_group": "R-3m", "lattice_lengths_A": [2.815, 2.815, 17.819], "face": "(01-12)", "cells_in_the_ending": 1, "outer_planes_before_relaxing": "O, PtCo at 0.5 Å, O at 1.1 Å, O at 2.4 Å", "on_the_relaxed_bare_face": "each element's outermost atom lies at a depth of 0.0 Å for O, 0.6 Å for Co and 0.6 Å for Pt", "note": "The lattice lengths are the unstrained crystal's, and the bare levels the strained film's.", "bare_work_function_eV": 5.19}, "fit": "3 cells of PtCoO₂(01-12) on 3 of NaHF₂(01-12), with [01-1-1] along [20-2-1], in 50.1 Å² and 144 atoms; the film is strained by +0.3% and −4.1% in the plane and +1.8% along its normal", "values": {"electron_barrier_eV": 3.95, "hole_barrier_eV": 5.46, "work_of_separation_J_per_m2": 0.51, "shortest_distance_across_A": 1.97, "interface_dipole_eV": 0.8}, "standard_errors": {}, "definitions": {"electron_barrier_eV": "The substrate's conduction edge less the Fermi level.", "hole_barrier_eV": "The Fermi level less the substrate's valence edge.", "work_of_separation_J_per_m2": "The energy to part the interface into two relaxed slabs, with the film still strained.", "shortest_distance_across_A": "The shortest distance between an atom of the substrate and one of the film.", "interface_dipole_eV": "How far joining raises the film's levels against the substrate's, from where a common vacuum level puts them."}, "search": ["the learned potential PET-MAD, with D3's dispersion, relaxed 32 placings, and has a work of separation of 0.56 J/m² for this one", "NaHF₂ ends, before relaxing and in one cell of its face, in F, NaH at 0.4 Å, F at 0.9 Å, F at 2.7 Å", "PtCoO₂ ends, before relaxing and in one cell of its face, in O, PtCo at 0.5 Å, O at 1.1 Å, O at 2.4 Å"], "other_endings": [], "bonding": "shortest distance across 1.97 Å (Co–F, the film's atom first); contacts within 1.17 times their covalent radii and 0.7 Å of both atoms' shortest: Co–F 2.0 per nm² at 1.97 Å, O–Na 2.0 per nm² at 2.40 Å, Co–Na 2.0 per nm² at 3.12 Å, Pt–Na 2.0 per nm² at 3.15 Å", "structure": {"cell_A": [[3.359, 4.968, 0.0], [-6.718, 4.968, 0.0], [0.0, 0.0, 43.2]], "symbols": "F Na H F F Na H F F Na H F F Na H F F Na H F F Na H F F Na H F F Na H F F Na H F F Na H F F Na H F F Na H F F Na H F F Na H F F Na H F F Na H F F Na H F F Na H F F Na H F F Na H F F Na H F O Co Pt O O Co Pt O O Co Pt O O Co Pt O O Co Pt O O Co Pt O O Co Pt O O Co Pt O O Co Pt O O Co Pt O O Co Pt O O Co Pt O O Co Pt O O Co Pt O O Co Pt O", "substrate_atoms": 84, "positions_from_the_learned_potential_A": [[-1.68, 6.55, 6.84], [-3.36, 2.96, 7.28], [-1.68, 5.53, 7.2], [-5.04, 4.42, 7.61], [-3.36, 2.78, 9.52], [-5.04, 4.23, 9.92], [-0.0, 6.71, 9.96], [-0.0, 5.66, 10.39], [-5.04, 3.95, 12.2], [-0.0, 5.39, 12.65], [-1.68, 7.88, 12.65], [-1.68, 6.83, 13.09], [-0.0, 5.09, 14.88], [-1.68, 6.53, 15.33], [-3.36, 4.04, 15.33], [-3.36, 7.97, 15.77], [-1.68, 6.23, 17.56], [-3.36, 2.7, 18.0], [-1.68, 5.18, 18.0], [-5.04, 4.13, 18.45], [0.02, 7.42, 20.31], [-5.04, 3.89, 20.74], [0.02, 6.37, 20.75], [-3.36, 5.31, 21.1], [-5.0, 3.88, 23.13], [-3.37, 5.37, 23.36], [-1.62, 7.67, 23.18], [-1.59, 6.59, 23.12], [-5.04, 6.55, 6.84], [-3.36, 7.92, 7.28], [-5.04, 5.53, 7.2], [1.68, 4.42, 7.61], [-3.36, 7.75, 9.52], [1.68, 4.23, 9.92], [-3.36, 6.71, 9.96], [-3.36, 5.66, 10.39], [1.68, 3.95, 12.2], [-3.36, 5.39, 12.65], [1.68, 2.91, 12.65], [-5.04, 6.83, 13.09], [-3.36, 5.09, 14.88], [-5.04, 6.53, 15.33], [-3.36, 9.01, 15.33], [0.0, 3.0, 15.77], [-5.04, 6.23, 17.56], [-3.36, 7.66, 18.0], [-5.04, 5.18, 18.0], [1.68, 4.13, 18.45], [-3.35, 7.42, 20.27], [1.67, 3.88, 20.66], [-3.35, 6.37, 20.68], [-0.03, 0.36, 21.13], [1.58, 3.68, 22.88], [-0.13, 0.12, 23.35], [1.53, 2.64, 23.36], [-5.23, 6.57, 23.76], [-1.68, 1.58, 6.84], [-0.0, 2.96, 7.28], [1.68, 5.53, 7.2], [-1.68, 4.42, 7.61], [-0.0, 2.78, 9.52], [-1.68, 4.23, 9.92], [-0.0, 1.74, 9.96], [-0.0, 0.69, 10.39], [-1.68, 3.95, 12.2], [-0.0, 0.42, 12.65], [-1.68, 2.91, 12.65], [-1.68, 1.86, 13.09], [-0.0, 0.12, 14.88], [-1.68, 1.56, 15.33], [-0.0, 4.04, 15.33], [-3.36, 3.0, 15.77], [-1.68, 1.26, 17.56], [-0.0, 2.7, 18.0], [1.68, 5.18, 18.0], [-1.68, 4.13, 18.45], [-0.02, 2.45, 20.26], [-1.66, 3.92, 20.73], [-0.02, 1.41, 20.69], [0.05, 5.33, 21.19], [-1.69, 3.64, 23.18], [0.06, 5.2, 23.53], [-1.62, 2.79, 23.73], [-1.53, 1.63, 24.35], [-0.99, 4.72, 36.36], [-2.72, 4.71, 35.79], [0.02, 6.27, 35.74], [-2.3, 2.92, 35.25], [-2.45, 5.07, 33.98], [-1.99, 3.34, 33.43], [-1.43, 6.66, 33.39], [-3.76, 3.28, 32.84], [-1.67, 3.78, 31.61], [-3.44, 3.71, 31.04], [-0.64, 5.37, 31.04], [0.39, 6.95, 30.47], [-3.11, 4.15, 29.24], [-2.64, 2.43, 28.64], [-2.09, 5.74, 28.71], [-1.06, 7.33, 28.11], [-2.34, 2.85, 26.83], [-0.8, 7.69, 26.31], [-1.32, 4.47, 26.36], [-0.31, 6.01, 25.73], [1.25, 3.07, 36.36], [-0.48, 3.05, 35.79], [2.26, 4.61, 35.74], [-0.06, 1.26, 35.25], [-0.21, 3.41, 33.98], [0.25, 1.69, 33.43], [0.81, 5.0, 33.39], [-1.52, 1.63, 32.84], [0.57, 2.13, 31.61], [-1.2, 2.06, 31.04], [1.6, 3.72, 31.04], [2.62, 5.3, 30.47], [-0.88, 2.5, 29.24], [-0.41, 0.78, 28.64], [0.16, 4.09, 28.68], [1.18, 5.68, 28.04], [-0.09, 1.21, 26.83], [1.47, 6.08, 26.23], [0.95, 2.83, 26.37], [1.97, 4.36, 25.71], [-3.23, 6.38, 36.36], [-4.96, 6.36, 35.79], [-2.22, 7.92, 35.74], [-4.54, 4.57, 35.25], [-4.69, 6.73, 33.98], [-4.23, 5.0, 33.43], [-3.67, 8.31, 33.39], [-6.0, 4.94, 32.84], [-3.91, 5.44, 31.61], [-5.68, 5.37, 31.04], [-2.88, 7.03, 31.04], [-1.85, 8.61, 30.48], [-5.36, 5.81, 29.24], [-4.88, 4.09, 28.66], [-4.33, 7.4, 28.71], [-3.3, 8.99, 28.12], [-4.57, 4.5, 26.85], [-3.02, 9.35, 26.32], [-3.53, 6.12, 26.37], [-2.54, 7.67, 25.76]], "relaxed_positions_A": [[-1.68, 6.55, 6.84], [-3.36, 2.96, 7.28], [-1.68, 5.53, 7.2], [-5.04, 4.42, 7.61], [-3.36, 2.78, 9.52], [-5.04, 4.23, 9.92], [-0.0, 6.71, 9.96], [-0.0, 5.66, 10.39], [-5.04, 3.95, 12.2], [0.0, 5.39, 12.65], [-1.68, 7.88, 12.65], [-1.68, 6.83, 13.09], [0.0, 5.09, 14.88], [-1.68, 6.53, 15.33], [-3.36, 4.04, 15.33], [-3.36, 7.97, 15.77], [-1.68, 6.23, 17.56], [-3.36, 2.7, 18.0], [-1.68, 5.18, 18.0], [-5.04, 4.13, 18.45], [0.01, 7.41, 20.29], [-5.05, 3.87, 20.73], [0.01, 6.36, 20.73], [-3.37, 5.29, 21.08], [-5.01, 3.85, 23.1], [-3.39, 5.31, 23.34], [-1.65, 7.63, 23.15], [-1.63, 6.56, 23.1], [-5.04, 6.55, 6.84], [-3.36, 7.92, 7.28], [-5.04, 5.53, 7.2], [1.68, 4.42, 7.61], [-3.36, 7.75, 9.52], [1.68, 4.23, 9.92], [-3.36, 6.71, 9.96], [-3.36, 5.66, 10.39], [1.68, 3.95, 12.2], [-3.36, 5.39, 12.65], [1.68, 2.91, 12.65], [-5.04, 6.83, 13.09], [-3.36, 5.09, 14.88], [-5.04, 6.53, 15.33], [-3.36, 9.01, 15.33], [0.0, 3.0, 15.77], [-5.04, 6.23, 17.56], [-3.36, 7.66, 18.0], [-5.04, 5.18, 18.0], [1.68, 4.13, 18.45], [-3.35, 7.4, 20.27], [1.67, 3.87, 20.66], [-3.35, 6.35, 20.67], [-0.03, 0.35, 21.11], [1.58, 3.72, 22.87], [-0.12, 0.13, 23.34], [1.54, 2.63, 23.3], [-5.21, 6.56, 23.64], [-1.68, 1.58, 6.84], [-0.0, 2.96, 7.28], [1.68, 5.53, 7.2], [-1.68, 4.42, 7.61], [-0.0, 2.78, 9.52], [-1.68, 4.23, 9.92], [-0.0, 1.74, 9.96], [-0.0, 0.69, 10.39], [-1.68, 3.95, 12.2], [0.0, 0.42, 12.65], [-1.68, 2.91, 12.65], [-1.68, 1.86, 13.09], [0.0, 0.12, 14.88], [-1.68, 1.56, 15.33], [0.0, 4.04, 15.33], [-3.36, 3.0, 15.77], [-1.68, 1.26, 17.56], [0.0, 2.7, 18.0], [1.68, 5.18, 18.0], [-1.68, 4.13, 18.45], [-0.02, 2.44, 20.25], [-1.67, 3.9, 20.72], [-0.02, 1.39, 20.68], [0.03, 5.32, 21.15], [-1.69, 3.62, 23.16], [0.05, 5.21, 23.49], [-1.61, 2.78, 23.73], [-1.52, 1.62, 24.37], [-0.97, 4.75, 36.4], [-2.71, 4.73, 35.82], [0.03, 6.29, 35.77], [-2.28, 2.94, 35.29], [-2.44, 5.09, 34.02], [-1.97, 3.37, 33.47], [-1.41, 6.68, 33.42], [-3.74, 3.31, 32.88], [-1.65, 3.81, 31.64], [-3.42, 3.74, 31.08], [-0.63, 5.39, 31.08], [0.4, 6.98, 30.5], [-3.11, 4.16, 29.27], [-2.64, 2.43, 28.67], [-2.08, 5.75, 28.72], [-1.06, 7.33, 28.13], [-2.35, 2.85, 26.85], [-0.79, 7.68, 26.32], [-1.31, 4.47, 26.37], [-0.31, 6.01, 25.73], [1.27, 3.09, 36.4], [-0.47, 3.07, 35.82], [2.27, 4.64, 35.77], [-0.04, 1.29, 35.29], [-0.2, 3.44, 34.02], [0.27, 1.71, 33.47], [0.83, 5.03, 33.42], [-1.5, 1.65, 32.88], [0.59, 2.15, 31.64], [-1.18, 2.08, 31.08], [1.61, 3.74, 31.08], [2.64, 5.32, 30.5], [-0.87, 2.51, 29.26], [-0.41, 0.79, 28.67], [0.16, 4.1, 28.7], [1.19, 5.67, 28.08], [-0.09, 1.2, 26.85], [1.48, 6.07, 26.24], [0.95, 2.82, 26.37], [1.99, 4.35, 25.72], [-3.21, 6.4, 36.4], [-4.95, 6.39, 35.82], [-2.2, 7.95, 35.77], [-4.52, 4.6, 35.29], [-4.68, 6.75, 34.02], [-4.21, 5.02, 33.47], [-3.65, 8.34, 33.42], [-5.98, 4.96, 32.88], [-3.89, 5.46, 31.64], [-5.66, 5.39, 31.08], [-2.86, 7.05, 31.08], [-1.84, 8.63, 30.51], [-5.35, 5.82, 29.27], [-4.88, 4.09, 28.69], [-4.32, 7.41, 28.72], [-3.3, 8.99, 28.14], [-4.57, 4.49, 26.87], [-3.02, 9.34, 26.34], [-3.54, 6.12, 26.38], [-2.53, 7.67, 25.76]], "largest_force_eV_per_A": 0.038}, "notes_on_the_results": {"known_limit": "Against measurements of liquid metals on crystals with a gap, this method's works of separation did worse than predicting no change. They are those of ideal, clean faces, and can be many times the measured ones, above all on diamond, SiC and nitrides. Our DFT code often warns that a k-mesh, which is shifted off Γ, lacks the crystal's symmetry. For 107 bulk crystals with that warning, the HSE06 gaps were within 0.1 eV of VASP's. Its effect on the slabs is untested. "}, "run_times": ["structure search with the learned potential PET-MAD and D3 (144 atoms): 324 s on 16 vCPUs (Intel Xeon).", "r²SCAN+rVV10 potentials and edges of a bulk crystal in our DFT code (4 atoms): 4 s on 16 vCPUs (AMD EPYC).", "HSE06 band edges of a bulk crystal in our DFT code (4 atoms): 9 s on 16 vCPUs (Intel Xeon).", "r²SCAN+rVV10 relaxation of a slab in our DFT code, 3 runs (60 to 144 atoms): 43 to 211 s each on 16 vCPUs (AMD EPYC).", "r²SCAN+rVV10 single point of a slab in our DFT code, 3 runs (60 to 144 atoms): 32 to 177 s each on 16 vCPUs (AMD EPYC)."]}